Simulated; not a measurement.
{"series": "Adsorption of aniline on the Cl-ended (100) faces of Si and Ge", "what_changes": "the share of Ge", "about": "These values are gathered from the members' own records, and the series may have further members that aren't given here. A pair of members is compared in the methods that have both. The methods disagree on it if two put it in opposite orders, each by more than any stated margin, and it's otherwise too close to tell if one is within that margin. Signs are counted likewise. A percentage is null where the mean size is within the margin. Agreement between methods doesn't show that they're right.", "quantities": [{"quantity": "adsorption energy, in eV", "methods_and_checks": ["Plane-wave PAW DFT, with one adsorbate in a periodic slab's cell. A learned potential proposed the poses, r²SCAN+rVV10 relaxed the best, and the other functionals took its lowest structure, which they relaxed again on metals and left as it was elsewhere, so another form may be lower in them. Each value is for the lowest structure found in which the adsorbate stays whole, counted from the clean slab and the free adsorbate, and is negative for binding. A member that reacted in every start, or in effect in its lowest structure, is missing. Reactions weren't searched for and no barrier was calculated, so a member with no remark on a lower product may be only metastable too. Members can also differ in their cell, as each one's coverage shows, and unlike surfaces in their slab's thickness and in how fully they're ended."], "members": [{"member": "Si(100)-(2×1), with one Cl on each dimer atom", "note": "0.8 per nm²; no bond to the surface; its class is unchecked against measurements", "r²SCAN+rVV10": -0.39, "rev-vdW-DF2": -0.35, "RPBE-D3": -0.36, "HSE06-D3": -0.41, "ωB97M-V": -0.41}, {"member": "Si₀.₅Ge₀.₅(100)-(2×1), with one Cl on each dimer atom", "note": "0.8 per nm²; N bonded to the surface's Si at 1.99 Å, hydrogen-bonded; its class is unchecked against measurements", "r²SCAN+rVV10": -0.46, "rev-vdW-DF2": -0.46, "RPBE-D3": -0.25, "HSE06-D3": -0.51, "ωB97M-V": -0.55}, {"member": "Ge(100)-(2×1), with one Cl on each dimer atom", "note": "0.8 per nm²; N bonded to the surface's Ge at 2.15 Å, hydrogen-bonded; its class is unchecked against measurements", "r²SCAN+rVV10": -0.42, "rev-vdW-DF2": -0.41, "RPBE-D3": -0.25, "HSE06-D3": -0.43, "ωB97M-V": -0.44}], "agreement": {"margin": 0.05, "all methods": {"on_each_member's_sign": {"agree": 3, "disagree": 0}, "on_each_pair's_order": {"agree": 0, "disagree": 2, "too_close_to_tell": 1}}, "rev-vdW-DF2 against r²SCAN+rVV10": {"on_each_member's_sign": {"agree": 3, "disagree": 0}, "on_each_pair's_order": {"agree": 1, "disagree": 0, "too_close_to_tell": 2}, "mean_difference": 0.0167, "mean_absolute_difference_as_percent_of_the_mean_size": 3.9, "mean_absolute_difference_in_changes_between_members_as_percent_of_their_mean_size": null}, "RPBE-D3 against r²SCAN+rVV10": {"on_each_member's_sign": {"agree": 3, "disagree": 0}, "on_each_pair's_order": {"agree": 0, "disagree": 1, "too_close_to_tell": 2}, "mean_difference": 0.137, "mean_absolute_difference_as_percent_of_the_mean_size": 32.3, "mean_absolute_difference_in_changes_between_members_as_percent_of_their_mean_size": null}, "HSE06-D3 against r²SCAN+rVV10": {"on_each_member's_sign": {"agree": 3, "disagree": 0}, "on_each_pair's_order": {"agree": 1, "disagree": 0, "too_close_to_tell": 2}, "mean_difference": -0.0267, "mean_absolute_difference_as_percent_of_the_mean_size": 6.3, "mean_absolute_difference_in_changes_between_members_as_percent_of_their_mean_size": null}, "ωB97M-V against r²SCAN+rVV10": {"on_each_member's_sign": {"agree": 3, "disagree": 0}, "on_each_pair's_order": {"agree": 1, "disagree": 0, "too_close_to_tell": 2}, "mean_difference": -0.0433, "mean_absolute_difference_as_percent_of_the_mean_size": 10.2, "mean_absolute_difference_in_changes_between_members_as_percent_of_their_mean_size": null}}}]}